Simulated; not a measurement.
{"formula": "Na2SnH2F8", "space_group": "C2/m", "property": "effective masses", "method": {"name": "r²SCAN without spin–orbit coupling or phonons, as the bare bands' conductivity masses, averaged over each edge's carriers at 300 K", "program": "The DFT code and BoltzTraP2 26.3.1", "known_error": "We have no test on bands as narrow as its holes', whose masses depend strongly on the functional, and whose real carriers often hop as small polarons, while in our tests the electrons' masses of 12 semiconductors were 8% off HSE06's."}, "notes": ["A carrier's mass is the harmonic mean over directions.", "The distance to the next band is the least at one k-point, among the states within 0.1 eV of the edge.", "Coordinates of k are in the reciprocal axes of the conventional cell.", "The remaining notes are on the crystal's structure and ground state.", "The gap of a halide in r²SCAN is typically 25 to 35% too narrow, by our tests."], "values": {"electron_mass_mₑ": 0.73, "electron_masses_by_direction_mₑ": {"at 11° from the normal to the ab plane": 0.71, "along b": 0.74, "at 11° from a": 0.75}, "electron_density_of_states_mass_mₑ": 0.72, "effective_density_of_conduction_states_at_300_K_per_cm3": 1.5e+19, "conduction_bottom_at": "Γ", "distance_to_the_next_conduction_band_eV": 4.5, "hole_mass_mₑ": 8.6, "hole_masses_by_direction_mₑ": {"along b": 3.7, "along [101]": 18, "at 17° from [10−1]": 48}, "hole_density_of_states_mass_mₑ": 11, "effective_density_of_valence_states_at_300_K_per_cm3": 8.9e+20, "valence_top_at": "zone-boundary point k = (0, 0, 0.5)", "distance_to_the_next_valence_band_eV": 0.17}, "structure": {"cell": {"a": 7.354, "b": 8.196, "c": 5.535, "beta": 114.39}, "sites": [["Na", "4g", 0, 0.2701, 0], ["Sn", "2c", 0, 0, 0.5], ["H", "4i", 0.3555, 0, 0.2736], ["F", "4i", 0.1513, 0, 0.2718], ["F", "4i", 0.4725, 0, 0.2369], ["F", "8j", 0.1664, 0.1704, 0.7393]], "relaxed_in": "r²SCAN", "starting_structure": "a guess, made by putting other elements into another crystal's structure, and relaxing or resizing it with learned potentials"}, "ground_state": {"method": "r²SCAN", "program": "dft", "energy_above_hull_meV_per_atom": 0, "magnetic_order": "none"}, "run_times": {"this_property": ["r²SCAN single point with band energies, 5 runs (13 atoms, 60 k-points): from 4 s (bands at 109 k-points) to 12 s (bands at 320 k-points) on 16 vCPUs, summing to 36 s.", "BoltzTraP2, band interpolation and Boltzmann transport (13 atoms, 8 bands, 451 irreducible k-points): 17 s on 4 vCPUs (AMD EPYC).", "Together these used 11 vCPU-minutes."]}}